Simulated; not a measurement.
{"material": "I-42d CuAlTe₂(110) on Fm-3m Ar(110)", "family": "junctions of semiconductors and insulators", "design": {"substrate": "Ar", "film": "CuAlTe2", "fit": 1}, "method": "One abrupt interface between two stoichiometric slabs in vacuum, at 0 K, with the film strained to the substrate. Indices are on the axes of each space group's standard setting. Each crystal was relaxed beforehand in r²SCAN+rVV10 in VASP. The learned potential PET-MAD ranked its faces and endings, and with D3 chose the arrangement, and but for magnetic metals and some other magnets set the film's thinning and inner displacements and each slab's far face, which DFT holds as they are. r²SCAN+rVV10 in our DFT code (PAW, 480 eV, dipole correction) relaxed up to 6 Å on each side of the interface, and the same atoms of each slab alone, for up to three pairs of endings. The values are those of the pair with the highest work of separation less the cost of its two cuts, which is the potential's less what the bare slabs gain in DFT. Band edges are those of the unstrained bulk crystals in HSE06, plus any spin–orbit shift from r²SCAN in VASP, lined up by the atoms' potentials in each slab's middle, and followed to the interface along any field there.", "check_against_measurements": {"summary": "The valence offsets were compared with published measurements on 103 pairs, whatever face was measured, and the conduction offsets on 40, many of them derived from measured gaps. They were 0.91 and 0.93 eV off (root mean square). Half of the valence offsets were within 0.38 eV, but 19 missed by over 1 eV, and the worst by 3.9 eV. Sorted afterwards, those with a face that is said to be made neutral by a partly filled plane, or with a warning of a field, did no better than predicting no change, and those with a gap of over 6 eV were about 1.2 eV off. The work and the dipole are unchecked. About a fifth of the library was added after this comparison: most of its magnets, ordered alloys and semimetals, every crystal of over 24 atoms, and those with Pr, Nd or a noble gas.", "properties": {"valence offset": {"bar": "missed, with a mean error in a change of 0.92 eV, against a bar of 0.35 and 1.76 for predicting no change", "least_change_taken_as_resolved": "0.95 eV"}, "conduction offset": {"bar": "missed, with a mean error in a change of 0.70 eV, against a bar of 0.35 and 1.42 for predicting no change", "least_change_taken_as_resolved": "0.95 eV"}}}, "known_limit": "Our DFT code often warns that a k-mesh, which is shifted off Γ, lacks the crystal's symmetry. For 107 bulk crystals with that warning, the HSE06 gaps were within 0.1 eV of VASP's. Its effect on the slabs is untested.", "warnings": ["Nothing tests how far the two crystals would react in time, or whether this interface could be grown. Other faces, endings or oxygen contents can give very different values."], "caution": "Some of these results are doubtful; see the notes after them.", "substrate": {"formula": "Ar", "space_group": "Fm-3m", "lattice_lengths_A": [5.176, 5.176, 5.176], "face": "(110)", "cells_in_the_ending": 1, "outer_planes_before_relaxing": "Ar, Ar at 1.8 Å", "hse06_gap_eV": 10.41, "r2scan_rvv10_gap_without_spin_orbit_coupling_eV": 9.53, "spin_orbit_coupling_included": false, "bare_ionisation_energy_eV": 10.9, "bare_electron_affinity_eV": 0.49}, "film": {"formula": "CuAlTe2", "space_group": "I-42d", "lattice_lengths_A": [6.017, 6.017, 11.96], "face": "(110)", "cells_in_the_ending": 1, "outer_planes_before_relaxing": "CuAlTe₂, CuAlTe₂ at 2.2 Å", "on_the_relaxed_bare_face": "each element's outermost atom lies at a depth of 0.0 Å for Te, 1.0 Å for Cu and 1.2 Å for Al", "note": "The lattice lengths are the unstrained crystal's, and the bare levels the strained film's.", "hse06_gap_eV": 2.11, "r2scan_rvv10_gap_without_spin_orbit_coupling_eV": 1.69, "spin_orbit_coupling_included": true, "bare_ionisation_energy_eV": 5.31, "bare_electron_affinity_eV": 3.2}, "fit": "3 cells of CuAlTe₂(110) on 8 of Ar(110), with [1-11] along [1-10], in 151.6 Å² and 188 atoms; the film is strained by −0.1% and −0.7% in the plane and +0.3% along its normal", "values": {"valence_offset_eV": 5.7, "conduction_offset_eV": -2.6, "work_of_separation_J_per_m2": 0.09, "shortest_distance_across_A": 3.51, "interface_dipole_eV": 0.12, "alignment": "straddling (type I), with the lower conduction edge in CuAlTe₂ and the higher valence edge in CuAlTe₂"}, "standard_errors": {}, "definitions": {"valence_offset_eV": "The film's valence edge less the substrate's.", "conduction_offset_eV": "The film's conduction edge less the substrate's.", "work_of_separation_J_per_m2": "The energy to part the interface into two relaxed slabs, with the film still strained.", "shortest_distance_across_A": "The shortest distance between an atom of the substrate and one of the film.", "interface_dipole_eV": "How far joining raises the film's levels against the substrate's, from where a common vacuum level puts them."}, "search": ["the learned potential PET-MAD, with D3's dispersion, relaxed 32 placings, and has a work of separation of 0.10 J/m² for this one", "CuAlTe₂ ends, before relaxing and in one cell of its face, in CuAlTe₂, CuAlTe₂ at 2.2 Å"], "other_endings": [], "bonding": "shortest distance across 3.51 Å (Cu–Ar, the film's atom first); contacts within 1.17 times their covalent radii and 0.7 Å of both atoms' shortest: none", "structure": {"cell_A": [[7.321, 0.0, 0.0], [0.0, 20.706, 0.0], [0.0, 0.0, 51.2]], "symbols": "Ar Ar Ar Ar Ar Ar Ar Ar Ar Ar Ar Ar Ar Ar Ar Ar Ar Ar Ar Ar Ar Ar Ar Ar Ar Ar Ar Ar Ar Ar Ar Ar Ar Ar Ar Ar Ar Ar Ar Ar Ar Ar Ar Ar Ar Ar Ar Ar Ar Ar Ar Ar Ar Ar Ar Ar Ar Ar Ar Ar Ar Ar Ar Ar Ar Ar Ar Ar Ar Ar Ar Ar Ar Ar Ar Ar Ar Ar Ar Ar Te Cu Al Te Te Cu Al Te Te Cu Al Te Te Cu Al Te Te Cu Al Te Te Cu Al Te Te Cu Al Te Te Cu Al Te Te Cu Al Te Te Cu Al Te Te Cu Al Te Te Cu Al Te Te Cu Al Te Te Cu Al Te Te Cu Al Te Te Cu Al Te Te Cu Al Te Te Cu Al Te Te Cu Al Te Te Cu Al Te Te Cu Al Te Te Cu Al Te Te Cu Al Te Te Cu Al Te Te Cu Al Te Te Cu Al Te Te Cu Al Te", "substrate_atoms": 80, "positions_from_the_learned_potential_A": [[1.81, 2.59, 6.54], [7.31, 20.69, 8.47], [1.82, 2.58, 10.38], [0.0, 0.0, 12.38], [1.83, 2.59, 14.21], [0.0, 0.0, 16.04], [1.83, 2.59, 17.87], [0.41, 20.53, 20.09], [4.03, 4.19, 23.3], [2.66, 1.04, 24.5], [1.81, 7.76, 6.54], [7.31, 5.17, 8.47], [1.82, 7.76, 10.38], [0.0, 5.18, 12.38], [1.83, 7.76, 14.21], [0.0, 5.18, 16.04], [1.83, 7.76, 17.87], [0.12, 4.38, 20.47], [2.2, 7.32, 22.84], [0.08, 5.11, 24.68], [1.81, 12.94, 6.54], [7.31, 10.34, 8.47], [1.82, 12.94, 10.38], [0.0, 10.35, 12.38], [1.83, 12.94, 14.21], [0.0, 10.35, 16.04], [1.83, 12.94, 17.87], [0.01, 10.4, 19.69], [1.53, 13.37, 21.65], [0.15, 10.43, 23.33], [1.81, 18.11, 6.54], [7.31, 15.52, 8.47], [1.82, 18.11, 10.38], [0.0, 15.53, 12.38], [1.83, 18.12, 14.21], [0.0, 15.53, 16.04], [1.83, 18.12, 17.87], [7.26, 16.33, 20.5], [1.38, 18.4, 23.08], [0.26, 15.08, 24.64], [5.47, 2.59, 6.54], [3.65, 20.69, 8.47], [5.48, 2.58, 10.38], [3.66, 0.0, 12.38], [5.49, 2.59, 14.21], [3.66, 0.0, 16.04], [5.49, 2.59, 17.87], [3.56, 1.62, 20.85], [6.79, 1.83, 22.86], [5.26, 18.99, 24.65], [5.47, 7.76, 6.54], [3.65, 5.17, 8.47], [5.48, 7.76, 10.38], [3.66, 5.18, 12.38], [5.49, 7.76, 14.21], [3.66, 5.18, 16.04], [5.49, 7.76, 17.87], [3.64, 5.29, 19.87], [6.17, 7.51, 21.48], [5.01, 8.33, 24.8], [5.47, 12.94, 6.54], [3.65, 10.34, 8.47], [5.48, 12.94, 10.38], [3.66, 10.35, 12.38], [5.49, 12.94, 14.21], [3.66, 10.35, 16.04], [5.49, 12.94, 17.87], [3.49, 9.74, 20.53], [5.19, 12.67, 21.63], [3.09, 11.86, 24.63], [5.47, 18.11, 6.54], [3.65, 15.52, 8.47], [5.48, 18.11, 10.38], [3.66, 15.53, 12.38], [5.49, 18.12, 14.21], [3.66, 15.53, 16.04], [5.49, 18.12, 17.87], [3.6, 15.56, 19.63], [4.46, 18.94, 21.11], [4.41, 15.88, 23.02], [1.19, 8.43, 44.3], [3.38, 7.28, 43.6], [0.73, 10.86, 43.51], [6.09, 11.94, 44.66], [4.99, 8.53, 42.12], [5.35, 11.12, 42.35], [0.1, 7.52, 42.13], [2.7, 11.81, 42.1], [6.25, 11.9, 40.04], [1.36, 11.03, 40.05], [3.77, 7.63, 39.99], [1.29, 8.46, 39.96], [2.52, 11.92, 37.91], [0.11, 7.58, 37.87], [5.0, 11.05, 37.87], [5.01, 8.43, 37.83], [1.35, 8.43, 35.78], [3.77, 7.59, 35.74], [1.34, 11.05, 35.74], [6.18, 11.92, 35.7], [4.96, 8.47, 33.64], [4.99, 11.04, 33.6], [0.12, 7.6, 33.61], [2.57, 11.88, 33.56], [6.23, 11.85, 31.52], [1.36, 11.07, 31.41], [3.81, 7.56, 31.48], [1.36, 8.49, 31.44], [2.54, 12.09, 29.36], [0.32, 7.97, 29.12], [4.93, 11.05, 29.35], [5.06, 8.42, 29.36], [1.37, 8.33, 26.82], [5.83, 14.18, 27.87], [0.98, 10.48, 28.05], [6.19, 11.75, 27.19], [6.07, 1.52, 44.3], [0.94, 0.38, 43.6], [5.61, 3.96, 43.51], [3.65, 5.03, 44.66], [2.55, 1.62, 42.12], [2.91, 4.22, 42.35], [4.98, 0.62, 42.13], [0.26, 4.91, 42.1], [3.81, 5.0, 40.04], [6.24, 4.13, 40.05], [1.33, 0.73, 39.99], [6.17, 1.56, 39.96], [0.08, 5.02, 37.91], [4.99, 0.68, 37.87], [2.56, 4.15, 37.87], [2.57, 1.52, 37.83], [6.23, 1.52, 35.78], [1.33, 0.68, 35.74], [6.22, 4.15, 35.74], [3.74, 5.02, 35.7], [2.52, 1.57, 33.64], [2.55, 4.13, 33.6], [5.0, 0.7, 33.61], [0.13, 4.98, 33.56], [3.78, 4.95, 31.51], [6.23, 4.17, 31.41], [1.37, 0.66, 31.48], [6.23, 1.59, 31.44], [0.09, 5.19, 29.36], [5.2, 1.07, 29.12], [2.47, 4.14, 29.35], [2.62, 1.52, 29.35], [6.24, 1.44, 26.82], [3.37, 7.27, 27.88], [5.83, 3.58, 28.06], [3.72, 4.84, 27.19], [3.63, 15.33, 44.3], [5.82, 14.19, 43.6], [3.17, 17.77, 43.51], [1.21, 18.84, 44.66], [0.11, 15.43, 42.12], [0.47, 18.03, 42.35], [2.54, 14.42, 42.13], [5.14, 18.71, 42.1], [1.37, 18.81, 40.04], [3.8, 17.93, 40.05], [6.21, 14.53, 39.99], [3.73, 15.36, 39.96], [4.96, 18.82, 37.91], [2.55, 14.49, 37.87], [0.12, 17.95, 37.87], [0.13, 15.33, 37.83], [3.79, 15.33, 35.78], [6.22, 14.49, 35.74], [3.78, 17.95, 35.74], [1.3, 18.82, 35.7], [0.08, 15.37, 33.64], [0.11, 17.94, 33.6], [2.56, 14.5, 33.61], [5.01, 18.78, 33.56], [1.34, 18.75, 31.51], [3.8, 17.98, 31.41], [6.25, 14.46, 31.48], [3.8, 15.4, 31.44], [4.98, 18.99, 29.36], [2.77, 14.87, 29.12], [0.05, 17.95, 29.35], [0.19, 15.33, 29.36], [3.81, 15.23, 26.83], [0.93, 0.38, 27.87], [3.41, 17.39, 28.05], [1.3, 18.64, 27.19]], "relaxed_positions_A": [[1.81, 2.59, 6.54], [7.31, 20.69, 8.47], [1.82, 2.58, 10.38], [0.0, 0.0, 12.38], [1.83, 2.59, 14.21], [0.0, 0.0, 16.04], [1.83, 2.59, 17.87], [0.35, 20.55, 20.03], [4.08, 4.25, 23.29], [2.69, 1.04, 24.56], [1.81, 7.76, 6.54], [7.31, 5.17, 8.47], [1.82, 7.76, 10.38], [0.0, 5.18, 12.38], [1.83, 7.76, 14.21], [0.0, 5.18, 16.04], [1.83, 7.76, 17.87], [0.12, 4.38, 20.48], [2.19, 7.31, 22.81], [0.07, 5.08, 24.71], [1.81, 12.94, 6.54], [7.31, 10.34, 8.47], [1.82, 12.94, 10.38], [0.0, 10.35, 12.38], [1.83, 12.94, 14.21], [0.0, 10.35, 16.04], [1.83, 12.94, 17.87], [-0.02, 10.39, 19.7], [1.56, 13.3, 21.64], [0.15, 10.4, 23.36], [1.81, 18.11, 6.54], [7.31, 15.52, 8.47], [1.82, 18.11, 10.38], [0.0, 15.53, 12.38], [1.83, 18.12, 14.21], [0.0, 15.53, 16.04], [1.83, 18.12, 17.87], [7.23, 16.3, 20.5], [1.39, 18.43, 23.1], [0.25, 15.06, 24.66], [5.47, 2.59, 6.54], [3.65, 20.69, 8.47], [5.48, 2.58, 10.38], [3.66, 0.0, 12.38], [5.49, 2.59, 14.21], [3.66, 0.0, 16.04], [5.49, 2.59, 17.87], [3.53, 1.65, 20.89], [6.77, 1.77, 22.89], [5.25, 18.96, 24.7], [5.47, 7.76, 6.54], [3.65, 5.17, 8.47], [5.48, 7.76, 10.38], [3.66, 5.18, 12.38], [5.49, 7.76, 14.21], [3.66, 5.18, 16.04], [5.49, 7.76, 17.87], [3.66, 5.27, 19.84], [6.1, 7.47, 21.54], [5.02, 8.29, 24.86], [5.47, 12.94, 6.54], [3.65, 10.34, 8.47], [5.48, 12.94, 10.38], [3.66, 10.35, 12.38], [5.49, 12.94, 14.21], [3.66, 10.35, 16.04], [5.49, 12.94, 17.87], [3.5, 9.78, 20.48], [5.22, 12.73, 21.63], [3.09, 11.85, 24.67], [5.47, 18.11, 6.54], [3.65, 15.52, 8.47], [5.48, 18.11, 10.38], [3.66, 15.53, 12.38], [5.49, 18.12, 14.21], [3.66, 15.53, 16.04], [5.49, 18.12, 17.87], [3.62, 15.57, 19.64], [4.46, 18.93, 21.13], [4.35, 15.88, 23.05], [1.19, 8.44, 44.29], [3.38, 7.3, 43.6], [0.74, 10.88, 43.51], [6.1, 11.95, 44.65], [4.99, 8.54, 42.11], [5.36, 11.14, 42.35], [0.1, 7.53, 42.12], [2.7, 11.82, 42.09], [6.25, 11.92, 40.04], [1.36, 11.04, 40.04], [3.77, 7.64, 39.99], [1.29, 8.47, 39.96], [2.53, 11.93, 37.91], [0.12, 7.6, 37.86], [5.0, 11.06, 37.87], [5.02, 8.44, 37.83], [1.36, 8.44, 35.77], [3.78, 7.6, 35.74], [1.34, 11.06, 35.73], [6.19, 11.93, 35.69], [4.97, 8.48, 33.64], [5.0, 11.05, 33.59], [0.12, 7.61, 33.6], [2.58, 11.89, 33.56], [6.22, 11.85, 31.5], [1.36, 11.09, 31.42], [3.82, 7.57, 31.47], [1.35, 8.5, 31.42], [2.54, 12.08, 29.36], [0.31, 7.91, 29.1], [4.95, 11.06, 29.32], [5.07, 8.43, 29.33], [1.36, 8.31, 26.81], [5.86, 14.21, 27.82], [0.99, 10.5, 27.99], [6.19, 11.77, 27.15], [6.07, 1.54, 44.29], [0.94, 0.4, 43.6], [5.62, 3.97, 43.51], [3.66, 5.05, 44.65], [2.55, 1.64, 42.11], [2.92, 4.23, 42.35], [4.98, 0.63, 42.12], [0.26, 4.92, 42.09], [3.81, 5.01, 40.04], [6.24, 4.14, 40.04], [1.33, 0.74, 39.99], [6.17, 1.57, 39.96], [0.09, 5.03, 37.91], [5.0, 0.7, 37.86], [2.56, 4.16, 37.87], [2.58, 1.54, 37.83], [6.24, 1.54, 35.77], [1.34, 0.7, 35.74], [6.22, 4.16, 35.73], [3.75, 5.03, 35.69], [2.53, 1.58, 33.64], [2.56, 4.15, 33.59], [5.0, 0.71, 33.6], [0.14, 4.99, 33.56], [3.78, 4.95, 31.5], [6.23, 4.19, 31.42], [1.37, 0.67, 31.47], [6.23, 1.6, 31.42], [0.09, 5.19, 29.36], [5.19, 1.01, 29.11], [2.49, 4.16, 29.33], [2.63, 1.53, 29.33], [6.24, 1.42, 26.82], [3.41, 7.31, 27.82], [5.86, 3.61, 28.0], [3.73, 4.87, 27.16], [3.63, 15.34, 44.29], [5.82, 14.2, 43.6], [3.18, 17.78, 43.51], [1.22, 18.85, 44.65], [0.11, 15.44, 42.11], [0.48, 18.04, 42.35], [2.54, 14.43, 42.12], [5.14, 18.73, 42.09], [1.37, 18.82, 40.04], [3.8, 17.95, 40.04], [6.21, 14.55, 39.99], [3.73, 15.38, 39.96], [4.97, 18.83, 37.91], [2.56, 14.5, 37.86], [0.12, 17.96, 37.87], [0.14, 15.34, 37.83], [3.8, 15.34, 35.77], [6.22, 14.5, 35.74], [3.78, 17.96, 35.73], [1.31, 18.83, 35.69], [0.09, 15.38, 33.64], [0.12, 17.95, 33.59], [2.56, 14.51, 33.6], [5.02, 18.79, 33.56], [1.34, 18.75, 31.5], [3.8, 17.99, 31.42], [6.26, 14.47, 31.47], [3.79, 15.41, 31.42], [4.97, 18.99, 29.36], [2.75, 14.81, 29.11], [0.06, 17.97, 29.33], [0.19, 15.34, 29.33], [3.81, 15.21, 26.83], [0.97, 0.4, 27.81], [3.42, 17.41, 27.99], [1.3, 18.67, 27.15]], "largest_force_eV_per_A": 0.041}, "notes_on_the_results": {"warnings": ["The joined cell has rearranged, moving an atom of Ar in Ar by 3.7 Å, and another search could end elsewhere."]}, "run_times": ["structure search with the learned potential PET-MAD and D3 (188 atoms): 582 s on 16 vCPUs (AMD EPYC).", "r²SCAN+rVV10 potentials and edges of a bulk crystal in our DFT code, 2 runs (1 to 8 atoms): 8 to 9 s each on 16 vCPUs (AMD EPYC, Intel Xeon).", "HSE06 band edges of a bulk crystal in our DFT code, 2 runs (1 to 8 atoms): 5 to 17 s each on 16 vCPUs (AMD EPYC).", "r²SCAN+rVV10 relaxation of a slab in our DFT code, 3 runs (80 to 188 atoms): 57 to 673 s each on 16 vCPUs (Intel Xeon).", "r²SCAN+rVV10 single point of a slab in our DFT code, 3 runs (80 to 188 atoms): 191 to 584 s each on 16 vCPUs (Intel Xeon)."]}